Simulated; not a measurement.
{"property": "local vibrational modes of a defect", "host": "α-Al₂O₃", "formula": "Al2O3", "defect": "N on a site of O", "symbol": "N_O", "charge": "+2", "space_group_of_the_host": "R-3c", "series": ["Local modes of an atom on a site of O in α-Al₂O₃", "Local modes of N_O in α-Al₂O₃, by charge", "Local modes of N_O(+2) across hosts"], "method": "Every value is calculated by DFT, and not measured, in the plane-wave PAW program VASP 6.6.1, and is in the meta-GGA r²SCAN unless it's under another method's name. The cell has 80 sites, on the lattice of r²SCAN in our DFT code, with one mean-value k-point, a cutoff of 500 eV and the PAW files Al, N_GW_new and O_GW_new. Its charge has a uniform background, and its forces no correction for that. Each run began with a rough one in PBEsol, from neutral atoms, whose mismatch in charge can set off a BRMIX warning there. The form and spin that it starts from were the lowest at this charge in HSE06, in a search of many sites, shapes and spins in our DFT code, on an earlier build, in which this charge is stable for some Fermi levels. That leaves out states whose carrier spreads into the host's bands. Such a search misses a lower form in about 4% of cases. r²SCAN relaxed that start, and moved the light atom (N#1) by ±0.02 Å along three axes. The other force constants began as the perfect supercell's in r²SCAN, with guessed springs for new bonds. Those that a local mode needs were then calculated, by further moves along it, until at least 95% of it lay along calculated moves. That analysis is by our own code. To compare methods, the screened hybrid HSE06 and the GGAs PBEsol and RPBE were each set to relax the defect in that cell, and to move one light atom there along its stiffest axis. All keep that one lattice. Each method's own would change its values. There is no dispersion term, spin–orbit coupling, temperature or zero-point expansion of the lattice.", "lab_check": "For modes of heavier atoms, r²SCAN passed a check against 45 measured lines in semiconductors, with none in an oxide. It found no mode for one. Its harmonic values of the rest were 2.0% off on average and 9% at worst, and its changes between defects in one host were 8% off, with the right sign in 269 of the 270 that were over 3%. HSE06 was about 2% off, and PBEsol and RPBE 3 to 4% too low. Over both H and heavier atoms, 45 isotope shifts were 4.6% off. Most of the measured lines were read in abstracts, reviews and tables, and no mode in a gap of the host's bands was among them.", "known_error": "In 95 defects in oxides, nitrides and other crystals with wide gaps, a cell of about twice this size changed local modes by 0.5% on average and 2.6% at most, but for one that relaxed otherwise. A 2×2×2 k-mesh changed those of about 120 defects by 0.2% on average and 3% at most. Harder PAW files at 950 eV changed 115 defects' modes by 0.5% on average and 7% at most. Moving every atom changed three defects' by at most 0.2%. A mode near a band's edge can count as local in one cell and not in another, and one can be missed if it's weakly localised, above all in a gap, or if it lies mostly on a displaced neighbour. Under 1,000 cm⁻¹ HSE06's values, which come from its forces, are now and then rough. ", "definitions": "A local mode here lies outside the perfect crystal's phonon bands (over 1% above their top, or in a gap and 2.5% clear of them), and has at least 30% of its kinetic energy on the light atoms and their neighbours. The defect's other atoms may have modes of their own, which are given apart, and only where they were calculated and lie over 2% above the bands. The point group is that of the atoms within about 3 Å of the defect, to 0.05 Å. Modes that it makes degenerate are given as one, at their mean, since the cell's shape and its k-points can split them, and can lower the point group too. Wavenumbers are harmonic unless they're called anharmonic, and are for each element's commonest isotope. Whether a mode shows in infrared absorption or Raman scattering isn't calculated. A light atom's force constants and own wavenumbers are with every other atom held, along its three principal axes, and aren't lines of a spectrum. Its quartiles are those of the wavenumbers among which its kinetic energy along that axis is shared once all atoms move. Inside the host's bands these are rough, since they rest mostly on the perfect crystal's force constants, and are no sharp lines. A small v is a vacancy.", "notes": ["In the search this charge was stable over less than 0.15 eV of Fermi levels in HSE06, so it may not occur in equilibrium."], "structure_in_r²SCAN": {"shape": "One N lies 0.63 Å from a 4-fold site of O, with 1 O at 1.48 Å and 3 Al at 1.95 to 2.10 Å. Of the host's other atoms, these have drawn apart: O–Al from 1.97 to 2.84 Å.", "point_group": "C1", "atoms_Å": {"N#1": "0.000 0.000 0.000", "O#2": "-0.924 0.076 1.155", "Al#3": "-0.546 -1.296 -1.345", "Al#4": "-0.337 1.816 0.875", "Al#5": "2.035 0.214 0.484"}, "largest_force_left_eV/Å": 0.008}, "electrons_in_r²SCAN": {"net_spin_μB": 1, "moments_in_the_atoms'_spheres_μB": {"N#1": 0.56}, "least_gap_within_one_spin_at_the_k_point_eV": 1.76, "energies_of_other_net_spins_above_it_unrelaxed_eV": {"3 μB": 4.62}}, "top_of_the_host's_phonon_bands_in_r²SCAN": "877 cm⁻¹, from the force constants of a perfect cell of 190 sites. Those lack the long-range field of the longest longitudinal optical waves, which may lie higher, or in a gap. Without that field a gap among the optical bands can also close, and a mode in it then isn't listed.", "local_modes": "In r²SCAN none was found about N#1, whose motion is shared among the host's own modes, or only weakly localised.", "light_atoms_in_r²SCAN": [{"atom": "N#1", "neighbours_Å": {"O#2": 1.481, "Al#3": 1.946, "Al#4": 2.044, "Al#5": 2.103}, "principal_axes": [{"axis": "0.07 0.55 0.84", "force_constant_eV/Å²": 25.3, "own_wavenumber_cm⁻¹": 701, "quartiles_cm⁻¹": [560, 730, 820]}, {"axis": "0.87 0.38 -0.32", "force_constant_eV/Å²": 17.5, "own_wavenumber_cm⁻¹": 582, "quartiles_cm⁻¹": [350, 620, 730]}, {"axis": "-0.49 0.75 -0.45", "force_constant_eV/Å²": 9.47, "own_wavenumber_cm⁻¹": 429, "quartiles_cm⁻¹": [340, 400, 480]}]}], "own_wavenumber_of_N#1_along_its_stiffest_axis": {"by_method_cm⁻¹": {"r²SCAN": 701, "HSE06": 732, "PBEsol": 696, "RPBE": 690}, "methods'_range_as_%_of_their_mean": 5.9}, "bonds_by_method_Å": {"N#1–O#2": {"r²SCAN": 1.481, "HSE06": 1.436, "PBEsol": 1.475, "RPBE": 1.502}}, "host_crystal": {"primitive_cell_Å": ["-4.7596 0.0000 0.0000", "2.3798 -4.1219 0.0000", "-2.3798 1.3740 4.3321"], "supercell_matrices": {"80 sites": [[-2, -2, 0], [-2, 0, 0], [0, 0, -2]]}}, "run_times": ["r²SCAN relaxation, force constants and local modes, in VASP, in the small cell (80 atoms): 1,333 s on 16 vCPUs (AMD EPYC).", "HSE06 relaxation and displacements, in VASP, in the small cell (80 atoms): 1,362 s on 32 vCPUs (AMD EPYC).", "PBEsol relaxation and displacements, in VASP, in the small cell (80 atoms): 394 s on 16 vCPUs (AMD EPYC).", "RPBE relaxation and displacements, in VASP, in the small cell (80 atoms): 263 s on 16 vCPUs (AMD EPYC).", "r²SCAN single point at another spin, in VASP, in the small cell (80 atoms): 124 s on 16 vCPUs (AMD EPYC)."]}